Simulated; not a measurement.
{"formula": "KLi6RhO6", "space_group": "R-3m", "property": "magnetic ordering temperature, exchange couplings and magnons", "method": {"name": "r²SCAN linear response, with a classical Monte Carlo", "program": "The DFT code and UppASD 6.0.2"}, "notes": ["These values belong to the calculated collinear order, which may well not be the real one, and another order would have others.", "The spins are turned slightly, with all the electrons free to relax, and the energy is mapped on E = −Σ J e·e over pairs of unit vectors, so a positive J favours parallel spins.", "The Curie–Weiss temperature is much rougher than an ordering temperature, and can have the wrong sign where couplings compete.", "A coupling's neighbours are the number of such pairs that an atom of its first site has, on average.", "The remaining notes are on the crystal's structure and ground state.", "Without a U, r²SCAN can turn an insulating oxide or halide with moments into a metal.", "r²SCAN can give a metal moments that are too large, or that the real one lacks, and can choose the wrong order."], "caution": "Some of these results are doubtful; see the notes after them.", "structure": {"cell": {"a": 8.127, "c": 7.09}, "sites": [["K", "3a", 0, 0, 0], ["Li", "18g", 0.3376, 0, 0.5], ["Rh", "3b", 0, 0, 0.5], ["O", "18h", 0.1173, 0.8827, 0.657]], "relaxed_in": "r²SCAN", "starting_structure": "a guess, made by putting other elements into another crystal's structure, and relaxing or resizing it with learned potentials"}, "values": {"curie_temperature_K": 141, "mean_field_temperature_K": 194, "curie_weiss_temperature_K": 194, "model_keeps_the_order": true, "magnon_bandwidth_meV": 98, "spin_wave_stiffness_meV_Å2": 224, "exchange_stiffness_pJ_per_m": 1.3, "mean_spins_with_what_they_induce_μB": {"Rh": 2.0}, "chief_couplings": [{"pair": "Rh–Rh", "distance_Å": 5.25, "neighbours": 6, "J_meV": 8.2}, {"pair": "Rh–Rh", "distance_Å": 6.66, "neighbours": 6, "J_meV": 0.16}, {"pair": "Rh–Rh", "distance_Å": 8.13, "neighbours": 6, "J_meV": 0.07}]}, "ground_state": {"method": "r²SCAN", "program": "dft", "energy_above_hull_meV_per_atom": 0, "magnetic_order": "ferromagnetic"}, "notes_on_the_results": {"notes": ["An oxide or a halide without a gap is often a false metal, whose couplings can be far from the real crystal's.", "In this calculation it is a metal. The moment on O (0.13 μB) counts as induced, and not as a spin. Induced moments are by Hirshfeld's partitioning.", "All of one atom's couplings add up to: Rh +50.2 meV. The model fades them out between 12 and 24 Å, and each sum is of the faded ones, though the chief couplings are given whole.", "In the model this order is stable against every small turn, so no spiral, canting or other order lies lower.", "The magnons are from linear spin-wave theory without anisotropy. Their stiffness is the geometric mean of three principal values that run from 150 to 270 meV Å². The higher magnons would be broadened by the electrons' spin flips.", "The response is on a k-mesh of 800 points, with a smearing of 0.1 eV.", "A metal's distant couplings converge slowly. In our test on 142 metals of up to 16 atoms, by the force theorem, a k-mesh 1.5 times as fine, with the couplings faded out by 36 Å, changed the mean-field temperature by a median 1%. It changed those stiffnesses and magnon speeds that we would give as values by a median 3%, and one in ten by over 14%, and it reversed the order's stability against small turns in 9 of the metals.", "The remaining notes are on the crystal's structure and ground state.", "The Rh ions lie on a symmetry axis and, by a rough count from the net moment, may have their d level partly filled. Uniform strains that split it led to no clearly lower state, but no run started from a Jahn–Teller distortion that alternates from ion to ion. So r²SCAN could have missed a gap that needs such a distortion, or an order of the orbitals or charges.", "The ground state's Fermi level lies about 0.3 eV above a gap of about 0.3 eV, with 1 electron between them for every 14 atoms, and about 0.4 eV below a gap of about 1.9 eV, with 2 holes between them for every 14 atoms.", "The ground state leaves out spin–orbit coupling, which is strong on Rh, and can change or remove the moments, and with them the order and any gap."]}, "run_times": {"this_property": ["r²SCAN single point (14 atoms, 5×5×5 k-mesh, spin-polarised, light settings): 12 s on 4 vCPUs (Intel Xeon).", "r²SCAN single point with exchange couplings (14 atoms, 800 k-points, spin-polarised): 8.8 min on 4 vCPUs (Intel Xeon).", "UppASD, classical Heisenberg Monte Carlo temperature scan with the model's ground state and spin waves (1 spin and 216 couplings per cell, supercells of some thousands of spins): 2.1 min on 2 vCPUs (AMD EPYC).", "Together these used 40 vCPU-minutes."]}}